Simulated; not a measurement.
{"material": "Fm-3m LaS(100) on Imma Zn₂SnO₄(010) [spinel (110)]", "family": "metals on semiconductors and insulators", "design": {"substrate": "Zn2SnO4", "film": "LaS", "fit": 1}, "method": "One abrupt interface between two stoichiometric slabs in vacuum, at 0 K, with the film strained to the substrate. Indices are on the axes of each space group's standard setting. Each crystal was relaxed beforehand in r²SCAN+rVV10 in VASP. The learned potential PET-MAD ranked its faces and endings, and with D3 chose the arrangement, and but for magnetic metals and some other magnets set the film's thinning and inner displacements and each slab's far face, which DFT holds as they are. r²SCAN+rVV10 in our DFT code (PAW, 480 eV, dipole correction) relaxed up to 6 Å on each side of the interface, and the same atoms of each slab alone, for up to three pairs of endings. The values are those of the pair with the highest work of separation less the cost of its two cuts, which is the potential's less what the bare slabs gain in DFT. Band edges are those of the unstrained bulk crystals in HSE06, plus any spin–orbit shift from r²SCAN in VASP, lined up by the atoms' potentials in each slab's middle, and followed to the interface along any field there.", "check_against_measurements": {"summary": "The barriers were compared with published measurements on 249 pairs, whatever face was measured and with a pair's two barriers related by its measured gap, and were 0.45 eV off for electrons and 0.53 for holes (root mean square), with the largest misses on wide gaps. Their differences between two substrates under one metal beat predicting none, though for electrons only narrowly without the gaps of over 5 eV, but those between two metals on one substrate didn't: they were 0.44 eV off against 0.38, though 70% of those measured at 0.2 eV or more had the right sign. The works were compared with those of 62 pairs, mostly from liquid drops on ceramics or glass and then raised by 28% (the median by which the solid metals' calculated surface energies exceed their liquids' measured surface tensions), and were 0.76 J/m² too high on average, most of all on nitrides, SiC and diamond, and their differences were worse than predicting none (1.04 against 0.54 J/m²). The dipole is unchecked. Where two metals' barriers were calculated to differ by 0.65 eV or more, the measured difference was typically a third of that, so a ranking of metals is the calculation's, and may not hold in real contacts. The 25 electron barriers that were calculated at 0.6 eV or less, with 1.5 eV or more for holes, were 0.5 eV too low on average. About a fifth of the library was added after this comparison: most of its magnets, ordered alloys and semimetals, every crystal of over 24 atoms, and those with Pr, Nd or a noble gas. Eleven electron barriers with those metals, seven of them Cr's, were then 0.77 eV off, or 0.43 without Cr on BN, which was 2.2 eV too low. Three more were stopped unfinished.", "properties": {"electron barrier": {"bar": "missed, with an error in a change of substrate of 0.63 eV, against a bar of 0.40 and 1.31 for predicting no change", "least_change_taken_as_resolved": "0.65 eV"}, "hole barrier": {"bar": "missed, with an error in a change of substrate of 0.80 eV, against a bar of 0.40 and 1.71 for predicting no change", "least_change_taken_as_resolved": "0.8 eV"}}, "failed": {"a barrier's change between two metals on one substrate": "an error of 0.44 eV, against a bar of 0.40 and 0.38 for predicting no change", "work of separation": "an error in a change of 1.04 J/m², against a bar of 0.45 and 0.54 for predicting no change"}}, "warnings": ["Zn₂SnO₄ is a small ordered cell, which stands for a crystal whose mixed atoms are usually disordered. Its gap and band edges may differ from a random one's by a few tenths of an eV.", "Nothing tests how far the two crystals would react in time, or whether this interface could be grown. Other faces, endings or oxygen contents can give very different values."], "caution": "Some of these results are doubtful; see the notes after them.", "substrate": {"formula": "Zn2SnO4", "space_group": "Imma", "lattice_lengths_A": [5.984, 6.236, 8.66], "face": "(010)", "cells_in_the_ending": 1, "outer_planes_before_relaxing": "Sn₂O₄, Zn₄O₄ at 1.7 Å", "on_the_relaxed_bare_face": "each element's outermost atom lies at a depth of 0.0 Å for O, 0.2 Å for Sn and 1.5 Å for Zn", "hse06_gap_eV": 2.82, "r2scan_rvv10_gap_without_spin_orbit_coupling_eV": 1.53, "spin_orbit_coupling_included": true, "bare_ionisation_energy_eV": 7.07, "bare_electron_affinity_eV": 4.25}, "film": {"formula": "LaS", "space_group": "Fm-3m", "lattice_lengths_A": [5.866, 5.866, 5.866], "face": "(100)", "cells_in_the_ending": 1, "outer_planes_before_relaxing": "LaS, LaS at 2.9 Å", "on_the_relaxed_bare_face": "each element's outermost atom lies at a depth of 0.0 Å for S and 0.3 Å for La", "note": "The lattice lengths are the unstrained crystal's, and the bare levels the strained film's.", "bare_work_function_eV": 2.0}, "fit": "6 cells of LaS(100) on 2 of Zn₂SnO₄(010), with [001] along [100], in 103.6 Å² and 272 atoms; the film is strained by +2.0% and −1.6% in the plane and +0.1% along its normal", "values": {"electron_barrier_eV": -0.24, "hole_barrier_eV": 3.05, "work_of_separation_J_per_m2": 3.31, "shortest_distance_across_A": 2.39, "interface_dipole_eV": -2.02}, "standard_errors": {"electron_barrier_eV": 0.24, "hole_barrier_eV": 0.24, "interface_dipole_eV": 0.24}, "definitions": {"electron_barrier_eV": "The substrate's conduction edge less the Fermi level.", "hole_barrier_eV": "The Fermi level less the substrate's valence edge.", "work_of_separation_J_per_m2": "The energy to part the interface into two relaxed slabs, with the film still strained.", "shortest_distance_across_A": "The shortest distance between an atom of the substrate and one of the film.", "interface_dipole_eV": "How far joining raises the film's levels against the substrate's, from where a common vacuum level puts them.", "standard_errors": "Rough allowances for tied endings, a field in a slab, charge in r²SCAN's bands or a semimetal's gap on the k-mesh. They aren't statistical, and leave out the method's own error."}, "search": ["the learned potential PET-MAD, with D3's dispersion, relaxed 32 placings of 2 pairs of endings, and has a work of separation of 3.37 J/m² for this one", "Zn₂SnO₄ ends, before relaxing and in one cell of its face, in Sn₂O₄, Zn₄O₄ at 1.7 Å", "LaS ends, before relaxing and in one cell of its face, in LaS, LaS at 2.9 Å", "Zn₂SnO₄'s indices are on its ordered cell's axes, and its (010) is the (110) face of its parent spinel"], "other_endings": [], "bonding": "shortest distance across 2.39 Å (La–O, the film's atom first); contacts within 1.17 times their covalent radii and 0.7 Å of both atoms' shortest: La–O 15.4 per nm² at 2.39–2.53 Å", "structure": {"cell_A": [[5.984, 0.0, 0.0], [0.0, 17.319, 0.0], [0.0, 0.0, 50.4]], "symbols": "Zn Zn Zn Zn O O O O O O Sn Sn O O Zn Zn Zn Zn O O O O O O Sn Sn O O Zn Zn Zn Zn O O O O O O Sn Sn O O Zn Zn Zn Zn O O O O O O Sn Sn O O Zn Zn Zn Zn O O O O O O Sn Sn O O Zn Zn Zn Zn O O O O O O Sn Sn O O Zn Zn Zn Zn O O O O O O Sn Sn O O Zn Zn Zn Zn O O O O O O Sn Sn O O Zn Zn Zn Zn O O O O O O Sn Sn O O Zn Zn Zn Zn O O O O O O Sn Sn O O Zn Zn Zn Zn O O O O O O Sn Sn O O Zn Zn Zn Zn O O O O O O Sn Sn O O Zn Zn Zn Zn O O O O O O Sn Sn O O Zn Zn Zn Zn O O O O O O Sn Sn O O Zn Zn Zn Zn O O O O O O Sn Sn O O Zn Zn Zn Zn O O O O O O Sn Sn O O La S La S La S La S La S La S La S La S La S La S La S La S La S La S La S La S La S La S La S La S La S La S La S La S", "substrate_atoms": 224, "positions_from_the_learned_potential_A": [[1.5, 6.5, 7.86], [4.49, 6.49, 7.86], [0.0, 3.57, 8.06], [2.99, 0.75, 8.05], [1.45, 8.42, 7.62], [1.54, 4.57, 7.63], [4.53, 8.42, 7.62], [4.45, 4.57, 7.62], [2.99, 6.36, 9.17], [0.0, 6.63, 9.17], [2.99, 4.29, 9.02], [0.0, 0.03, 9.02], [2.99, 2.26, 9.2], [5.98, 2.07, 9.2], [4.49, 2.16, 10.72], [1.5, 2.16, 10.72], [2.99, 7.51, 10.75], [0.0, 5.48, 10.75], [4.38, 4.27, 10.66], [4.59, 0.06, 10.66], [1.6, 4.27, 10.66], [1.39, 0.06, 10.66], [5.98, 2.04, 12.14], [2.99, 2.29, 12.14], [0.0, 0.0, 12.22], [2.99, 4.33, 12.22], [0.0, 6.62, 12.33], [2.99, 6.37, 12.33], [1.5, 6.49, 13.78], [4.49, 6.49, 13.78], [0.0, 3.11, 13.78], [2.99, 1.22, 13.78], [1.4, 8.65, 13.78], [1.59, 4.34, 13.78], [4.59, 8.65, 13.78], [4.39, 4.34, 13.78], [2.99, 6.37, 15.23], [5.98, 6.62, 15.23], [2.99, 4.33, 15.34], [5.98, 0.0, 15.34], [2.99, 2.29, 15.44], [5.98, 2.04, 15.44], [4.49, 2.16, 16.9], [1.5, 2.16, 16.9], [2.99, 7.44, 16.9], [0.0, 5.55, 16.9], [4.39, 4.32, 16.9], [4.59, 0.01, 16.9], [1.59, 4.32, 16.9], [1.4, 0.01, 16.9], [0.0, 2.04, 18.35], [2.99, 2.29, 18.35], [0.0, 0.0, 18.46], [2.99, 4.33, 18.46], [5.98, 6.62, 18.56], [2.99, 6.37, 18.56], [1.5, 6.49, 20.02], [4.49, 6.49, 20.02], [5.98, 3.11, 20.02], [2.99, 1.22, 20.02], [1.4, 8.65, 20.02], [1.59, 4.34, 20.02], [4.59, 8.65, 20.02], [4.39, 4.34, 20.02], [2.99, 6.37, 21.47], [5.98, 6.62, 21.47], [2.99, 4.33, 21.58], [0.0, 0.0, 21.58], [2.99, 2.29, 21.68], [0.0, 2.04, 21.68], [4.49, 2.16, 23.13], [1.5, 2.16, 23.13], [2.99, 7.44, 23.13], [0.0, 5.55, 23.13], [4.39, 4.32, 23.13], [4.59, 0.01, 23.13], [1.59, 4.32, 23.13], [1.4, 0.01, 23.13], [0.0, 2.04, 24.59], [2.99, 2.29, 24.59], [0.0, 0.0, 24.69], [2.99, 4.33, 24.69], [0.0, 6.62, 24.8], [2.99, 6.37, 24.8], [1.5, 6.5, 26.2], [4.49, 6.49, 26.24], [5.95, 3.14, 26.2], [2.96, 1.19, 26.19], [1.43, 8.63, 26.26], [1.57, 4.35, 26.25], [4.61, 8.62, 26.27], [4.37, 4.37, 26.27], [2.96, 6.38, 27.73], [0.04, 6.6, 27.74], [2.93, 4.36, 27.82], [5.94, 17.29, 27.82], [3.06, 2.29, 27.86], [0.07, 2.04, 27.87], [4.57, 2.17, 29.17], [1.58, 2.17, 29.17], [2.9, 7.62, 29.19], [0.1, 5.39, 29.23], [4.45, 4.3, 29.18], [4.6, 0.13, 29.39], [1.6, 4.2, 29.4], [1.46, 0.03, 29.2], [4.96, 2.52, 31.15], [1.97, 1.81, 31.14], [0.79, 17.31, 31.13], [3.79, 4.34, 31.12], [5.59, 5.37, 31.43], [3.41, 7.63, 31.47], [1.5, 15.16, 7.86], [4.49, 15.15, 7.86], [0.0, 12.23, 8.06], [2.99, 9.41, 8.05], [1.45, 17.08, 7.62], [1.54, 13.23, 7.63], [4.53, 17.08, 7.62], [4.45, 13.23, 7.62], [2.99, 15.02, 9.17], [0.0, 15.29, 9.17], [2.99, 12.95, 9.02], [0.0, 8.69, 9.02], [2.99, 10.92, 9.2], [5.98, 10.72, 9.2], [4.49, 10.82, 10.72], [1.5, 10.82, 10.72], [2.99, 16.17, 10.75], [0.0, 14.14, 10.75], [4.38, 12.93, 10.66], [4.59, 8.72, 10.66], [1.6, 12.93, 10.66], [1.39, 8.72, 10.66], [5.98, 10.7, 12.14], [2.99, 10.95, 12.14], [0.0, 8.66, 12.22], [2.99, 12.99, 12.22], [0.0, 15.28, 12.33], [2.99, 15.03, 12.33], [1.5, 15.15, 13.78], [4.49, 15.15, 13.78], [0.0, 11.77, 13.78], [2.99, 9.88, 13.78], [1.4, 17.31, 13.78], [1.59, 13.0, 13.78], [4.59, 17.31, 13.78], [4.39, 13.0, 13.78], [2.99, 15.03, 15.23], [5.98, 15.28, 15.23], [2.99, 12.99, 15.34], [5.98, 8.66, 15.34], [2.99, 10.95, 15.44], [5.98, 10.7, 15.44], [4.49, 10.82, 16.9], [1.5, 10.82, 16.9], [2.99, 16.1, 16.9], [0.0, 14.21, 16.9], [4.39, 12.98, 16.9], [4.59, 8.67, 16.9], [1.59, 12.98, 16.9], [1.4, 8.67, 16.9], [0.0, 10.7, 18.35], [2.99, 10.95, 18.35], [0.0, 8.66, 18.46], [2.99, 12.99, 18.46], [5.98, 15.28, 18.56], [2.99, 15.03, 18.56], [1.5, 15.15, 20.02], [4.49, 15.15, 20.02], [5.98, 11.77, 20.02], [2.99, 9.88, 20.02], [1.4, 17.31, 20.02], [1.59, 13.0, 20.02], [4.59, 17.31, 20.02], [4.39, 13.0, 20.02], [2.99, 15.03, 21.47], [5.98, 15.28, 21.47], [2.99, 12.99, 21.58], [0.0, 8.66, 21.58], [2.99, 10.95, 21.68], [0.0, 10.7, 21.68], [4.49, 10.82, 23.13], [1.5, 10.82, 23.13], [2.99, 16.1, 23.13], [0.0, 14.21, 23.13], [4.39, 12.98, 23.13], [4.59, 8.67, 23.13], [1.59, 12.98, 23.13], [1.4, 8.67, 23.13], [0.0, 10.7, 24.59], [2.99, 10.95, 24.59], [0.0, 8.66, 24.69], [2.99, 12.99, 24.69], [0.0, 15.28, 24.8], [2.99, 15.03, 24.8], [1.5, 15.15, 26.23], [4.49, 15.15, 26.19], [0.03, 11.79, 26.19], [3.03, 9.85, 26.19], [1.38, 17.28, 26.27], [1.62, 13.02, 26.27], [4.57, 17.3, 26.26], [4.41, 13.0, 26.26], [3.02, 15.05, 27.73], [5.95, 15.26, 27.73], [3.05, 13.02, 27.82], [0.06, 8.63, 27.82], [2.92, 10.95, 27.87], [5.92, 10.7, 27.88], [4.41, 10.84, 29.17], [1.41, 10.82, 29.18], [3.1, 16.27, 29.19], [5.89, 14.04, 29.2], [4.38, 12.87, 29.38], [4.53, 8.7, 29.18], [1.54, 12.96, 29.19], [1.39, 8.79, 29.38], [1.04, 11.18, 31.15], [4.03, 10.47, 31.15], [5.21, 8.66, 31.13], [2.22, 13.0, 31.14], [0.41, 14.01, 31.48], [2.59, 16.29, 31.47], [1.5, 6.5, 42.52], [4.49, 6.5, 42.78], [4.5, 6.5, 39.73], [1.5, 6.5, 39.72], [1.5, 6.5, 36.69], [4.49, 6.5, 36.68], [4.49, 6.5, 33.41], [1.5, 6.5, 33.89], [1.5, 12.27, 42.52], [4.49, 12.27, 42.78], [4.5, 12.27, 39.73], [1.5, 12.27, 39.72], [1.52, 12.24, 36.75], [4.52, 12.28, 36.8], [5.13, 12.23, 32.36], [1.6, 12.2, 34.0], [4.49, 9.39, 42.52], [1.5, 9.39, 42.78], [1.51, 9.39, 39.73], [4.49, 9.39, 39.72], [4.51, 9.41, 36.75], [1.53, 9.37, 36.8], [2.13, 9.41, 32.33], [4.59, 9.45, 34.0], [1.5, 0.73, 42.52], [4.49, 0.73, 42.78], [4.5, 0.73, 39.73], [1.5, 0.73, 39.72], [1.49, 0.75, 36.74], [4.47, 0.72, 36.8], [3.86, 0.76, 32.34], [1.42, 0.78, 34.0], [4.49, 15.16, 42.52], [1.5, 15.16, 42.78], [1.51, 15.16, 39.73], [4.49, 15.16, 39.72], [4.5, 15.16, 36.69], [1.5, 15.16, 36.69], [1.51, 15.15, 33.41], [4.49, 15.16, 33.9], [4.49, 3.61, 42.52], [1.5, 3.61, 42.78], [1.51, 3.61, 39.73], [4.49, 3.61, 39.72], [4.48, 3.59, 36.74], [1.48, 3.62, 36.8], [0.88, 3.59, 32.31], [4.42, 3.57, 34.0]], "relaxed_positions_A": [[1.5, 6.5, 7.86], [4.49, 6.49, 7.86], [0.0, 3.57, 8.06], [2.99, 0.75, 8.05], [1.45, 8.42, 7.62], [1.54, 4.57, 7.63], [4.53, 8.42, 7.62], [4.45, 4.57, 7.62], [2.99, 6.36, 9.17], [0.0, 6.63, 9.17], [2.99, 4.29, 9.02], [0.0, 0.03, 9.02], [2.99, 2.26, 9.2], [5.98, 2.07, 9.2], [4.49, 2.16, 10.72], [1.5, 2.16, 10.72], [2.99, 7.51, 10.75], [0.0, 5.48, 10.75], [4.38, 4.27, 10.66], [4.59, 0.06, 10.66], [1.6, 4.27, 10.66], [1.39, 0.06, 10.66], [5.98, 2.04, 12.14], [2.99, 2.29, 12.14], [0.0, 0.0, 12.22], [2.99, 4.33, 12.22], [0.0, 6.62, 12.33], [2.99, 6.37, 12.33], [1.5, 6.49, 13.78], [4.49, 6.49, 13.78], [0.0, 3.11, 13.78], [2.99, 1.22, 13.78], [1.4, 8.65, 13.78], [1.59, 4.34, 13.78], [4.59, 8.65, 13.78], [4.39, 4.34, 13.78], [2.99, 6.37, 15.23], [5.98, 6.62, 15.23], [2.99, 4.33, 15.34], [5.98, 0.0, 15.34], [2.99, 2.29, 15.44], [5.98, 2.04, 15.44], [4.49, 2.16, 16.9], [1.5, 2.16, 16.9], [2.99, 7.44, 16.9], [0.0, 5.55, 16.9], [4.39, 4.32, 16.9], [4.59, 0.01, 16.9], [1.59, 4.32, 16.9], [1.4, 0.01, 16.9], [0.0, 2.04, 18.35], [2.99, 2.29, 18.35], [0.0, 0.0, 18.46], [2.99, 4.33, 18.46], [5.98, 6.62, 18.56], [2.99, 6.37, 18.56], [1.5, 6.49, 20.02], [4.49, 6.49, 20.02], [5.98, 3.11, 20.02], [2.99, 1.22, 20.02], [1.4, 8.65, 20.02], [1.59, 4.34, 20.02], [4.59, 8.65, 20.02], [4.39, 4.34, 20.02], [2.99, 6.37, 21.47], [5.98, 6.62, 21.47], [2.99, 4.33, 21.58], [0.0, 0.0, 21.58], [2.99, 2.29, 21.68], [0.0, 2.04, 21.68], [4.49, 2.16, 23.13], [1.5, 2.16, 23.13], [2.99, 7.44, 23.13], [0.0, 5.55, 23.13], [4.39, 4.32, 23.13], [4.59, 0.01, 23.13], [1.59, 4.32, 23.13], [1.4, 0.01, 23.13], [0.0, 2.04, 24.59], [2.99, 2.29, 24.59], [0.0, 0.0, 24.69], [2.99, 4.33, 24.69], [0.0, 6.62, 24.8], [2.99, 6.37, 24.8], [1.5, 6.49, 26.21], [4.49, 6.49, 26.25], [5.96, 3.15, 26.2], [2.96, 1.18, 26.2], [1.41, 8.64, 26.25], [1.58, 4.35, 26.25], [4.61, 8.62, 26.26], [4.37, 4.37, 26.26], [2.97, 6.39, 27.75], [0.03, 6.6, 27.75], [2.94, 4.36, 27.82], [5.93, 17.29, 27.82], [3.06, 2.29, 27.87], [0.06, 2.04, 27.87], [4.57, 2.15, 29.18], [1.58, 2.18, 29.18], [2.9, 7.6, 29.26], [0.09, 5.39, 29.26], [4.46, 4.28, 29.18], [4.59, 0.12, 29.37], [1.6, 4.21, 29.37], [1.46, 0.05, 29.18], [4.97, 2.5, 31.15], [1.97, 1.84, 31.15], [0.8, 17.35, 31.13], [3.79, 4.3, 31.13], [5.57, 5.35, 31.44], [3.41, 7.64, 31.45], [1.5, 15.16, 7.86], [4.49, 15.15, 7.86], [0.0, 12.23, 8.06], [2.99, 9.41, 8.05], [1.45, 17.08, 7.62], [1.54, 13.23, 7.63], [4.53, 17.08, 7.62], [4.45, 13.23, 7.62], [2.99, 15.02, 9.17], [0.0, 15.29, 9.17], [2.99, 12.95, 9.02], [0.0, 8.69, 9.02], [2.99, 10.92, 9.2], [5.98, 10.72, 9.2], [4.49, 10.82, 10.72], [1.5, 10.82, 10.72], [2.99, 16.17, 10.75], [0.0, 14.14, 10.75], [4.38, 12.93, 10.66], [4.59, 8.72, 10.66], [1.6, 12.93, 10.66], [1.39, 8.72, 10.66], [5.98, 10.7, 12.14], [2.99, 10.95, 12.14], [0.0, 8.66, 12.22], [2.99, 12.99, 12.22], [0.0, 15.28, 12.33], [2.99, 15.03, 12.33], [1.5, 15.15, 13.78], [4.49, 15.15, 13.78], [0.0, 11.77, 13.78], [2.99, 9.88, 13.78], [1.4, 17.31, 13.78], [1.59, 13.0, 13.78], [4.59, 17.31, 13.78], [4.39, 13.0, 13.78], [2.99, 15.03, 15.23], [5.98, 15.28, 15.23], [2.99, 12.99, 15.34], [5.98, 8.66, 15.34], [2.99, 10.95, 15.44], [5.98, 10.7, 15.44], [4.49, 10.82, 16.9], [1.5, 10.82, 16.9], [2.99, 16.1, 16.9], [0.0, 14.21, 16.9], [4.39, 12.98, 16.9], [4.59, 8.67, 16.9], [1.59, 12.98, 16.9], [1.4, 8.67, 16.9], [0.0, 10.7, 18.35], [2.99, 10.95, 18.35], [0.0, 8.66, 18.46], [2.99, 12.99, 18.46], [5.98, 15.28, 18.56], [2.99, 15.03, 18.56], [1.5, 15.15, 20.02], [4.49, 15.15, 20.02], [5.98, 11.77, 20.02], [2.99, 9.88, 20.02], [1.4, 17.31, 20.02], [1.59, 13.0, 20.02], [4.59, 17.31, 20.02], [4.39, 13.0, 20.02], [2.99, 15.03, 21.47], [5.98, 15.28, 21.47], [2.99, 12.99, 21.58], [0.0, 8.66, 21.58], [2.99, 10.95, 21.68], [0.0, 10.7, 21.68], [4.49, 10.82, 23.13], [1.5, 10.82, 23.13], [2.99, 16.1, 23.13], [0.0, 14.21, 23.13], [4.39, 12.98, 23.13], [4.59, 8.67, 23.13], [1.59, 12.98, 23.13], [1.4, 8.67, 23.13], [0.0, 10.7, 24.59], [2.99, 10.95, 24.59], [0.0, 8.66, 24.69], [2.99, 12.99, 24.69], [0.0, 15.28, 24.8], [2.99, 15.03, 24.8], [1.5, 15.15, 26.25], [4.49, 15.15, 26.21], [0.03, 11.81, 26.21], [3.02, 9.84, 26.21], [1.37, 17.28, 26.26], [1.62, 13.03, 26.26], [4.57, 17.3, 26.25], [4.41, 13.01, 26.25], [3.02, 15.05, 27.75], [5.96, 15.26, 27.75], [3.05, 13.02, 27.82], [0.05, 8.63, 27.82], [2.93, 10.95, 27.87], [5.93, 10.7, 27.87], [4.41, 10.84, 29.18], [1.42, 10.81, 29.18], [3.09, 16.26, 29.26], [5.9, 14.05, 29.26], [4.39, 12.87, 29.37], [4.53, 8.71, 29.18], [1.53, 12.94, 29.18], [1.4, 8.78, 29.37], [1.03, 11.15, 31.15], [4.02, 10.5, 31.15], [5.19, 8.69, 31.13], [2.2, 12.96, 31.13], [0.42, 14.01, 31.44], [2.58, 16.3, 31.44], [1.5, 6.5, 42.48], [4.49, 6.5, 42.73], [4.5, 6.5, 39.69], [1.5, 6.5, 39.68], [1.5, 6.5, 36.7], [4.49, 6.5, 36.6], [4.49, 6.5, 33.42], [1.5, 6.5, 33.85], [1.5, 12.27, 42.48], [4.49, 12.27, 42.73], [4.5, 12.27, 39.69], [1.5, 12.27, 39.68], [1.53, 12.24, 36.76], [4.52, 12.28, 36.75], [5.11, 12.25, 32.4], [1.65, 12.21, 33.96], [4.49, 9.38, 42.48], [1.5, 9.38, 42.73], [1.5, 9.38, 39.69], [4.49, 9.38, 39.68], [4.52, 9.41, 36.76], [1.53, 9.38, 36.75], [2.12, 9.41, 32.4], [4.64, 9.44, 33.97], [1.5, 0.73, 42.48], [4.49, 0.73, 42.73], [4.5, 0.72, 39.69], [1.5, 0.72, 39.68], [1.48, 0.75, 36.76], [4.47, 0.72, 36.75], [3.88, 0.75, 32.4], [1.36, 0.78, 33.96], [4.49, 15.16, 42.48], [1.5, 15.16, 42.73], [1.5, 15.16, 39.69], [4.49, 15.16, 39.68], [4.5, 15.16, 36.7], [1.5, 15.16, 36.6], [1.5, 15.16, 33.42], [4.49, 15.16, 33.85], [4.49, 3.61, 42.48], [1.5, 3.61, 42.73], [1.5, 3.61, 39.69], [4.49, 3.61, 39.68], [4.47, 3.58, 36.76], [1.47, 3.62, 36.75], [0.88, 3.59, 32.39], [4.35, 3.56, 33.96]], "largest_force_eV_per_A": 0.018}, "notes_on_the_results": {"known_limit": "Against measurements of liquid metals on crystals with a gap, this method's works of separation did worse than predicting no change. They are those of ideal, clean faces, and can be many times the measured ones, above all on diamond, SiC and nitrides. Our DFT code often warns that a k-mesh, which is shifted off Γ, lacks the crystal's symmetry. For 107 bulk crystals with that warning, the HSE06 gaps were within 0.1 eV of VASP's. Its effect on the slabs is untested. ", "warnings": ["The Fermi level has reached r²SCAN's own conduction band, whose carriers hold it back, so the barriers are less sure. The edges are read just behind the relaxed atoms.", "A negative barrier's size isn't reliable, since the edges were corrected after the charge had settled, and the k-mesh misses the band's extremum. It means that there is little or no barrier, and that the other is about the gap.", "The joined cell has rearranged, moving an atom of O in Zn₂SnO₄ by 1.4 Å and an atom of La in LaS by 1.6 Å, and another search could end elsewhere."]}, "run_times": ["structure search with the learned potential PET-MAD and D3 (272 atoms): 1,190 s on 16 vCPUs (AMD EPYC).", "r²SCAN+rVV10 potentials and edges of a bulk crystal in our DFT code (14 atoms): 10 s on 16 vCPUs (AMD EPYC).", "HSE06 band edges of a bulk crystal in our DFT code (14 atoms): 15 s on 16 vCPUs (AMD EPYC).", "r²SCAN+rVV10 relaxation of a slab in our DFT code (272 atoms): 557 s on 60 vCPUs (AMD EPYC).", "r²SCAN+rVV10 single point of a slab in our DFT code, 2 runs (224 to 272 atoms): 168 to 443 s each on 60 vCPUs (Intel Xeon).", "r²SCAN+rVV10 relaxation of a slab in our DFT code, 2 runs (48 to 224 atoms): 71 to 482 s each on 16 vCPUs (AMD EPYC, Intel Xeon).", "r²SCAN+rVV10 single point of a slab in our DFT code (48 atoms): 72 s on 16 vCPUs (Intel Xeon)."]}